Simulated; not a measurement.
{"material": "C2/c MgGeO₃(11-1) on P4₁2₁2 TeO₂(110)", "family": "junctions of semiconductors and insulators", "design": {"substrate": "TeO2", "film": "MgGeO3", "fit": 1}, "method": "One abrupt interface between two stoichiometric slabs in vacuum, at 0 K, with the film strained to the substrate. Each crystal was relaxed beforehand in r²SCAN+rVV10 in VASP. The learned potential PET-MAD ranked its faces and endings, and with D3 chose the arrangement, and but for a ferromagnet set the film's thinning and inner displacements and each slab's far face, which DFT holds as they are. r²SCAN+rVV10 in our DFT code (PAW, 480 eV, dipole correction) relaxed up to 6 Å on each side of the interface, and the same atoms of each slab alone, for up to three pairs of endings. The values are those of the pair with the highest work of separation less what its two cuts cost in the potential. Band edges are those of the unstrained bulk crystals in HSE06, plus any spin–orbit shift from r²SCAN in VASP, lined up by the atoms' potentials in each slab's middle, and followed to the interface along any field there.", "check_against_measurements": {"summary": "The valence offsets were compared with published measurements on 103 pairs, whatever face was measured, and the conduction offsets on 40, many of them derived from measured gaps. They were 0.91 and 0.93 eV off (root mean square). Half of the valence offsets were within 0.38 eV, but 19 missed by over 1 eV, and the worst by 3.9 eV. Sorted afterwards, those with a face that is said to be made neutral by a partly filled plane, or with a warning of a field, did no better than predicting no change, and those with a gap of over 6 eV were about 1.2 eV off. The work and the dipole are unchecked. About a fifth of the library was added after this comparison: most of its magnets, ordered alloys and semimetals, every crystal of over 24 atoms, and those with Pr, Nd or a noble gas.", "properties": {"valence offset": {"bar": "missed, with a mean error in a change of 0.92 eV, against a bar of 0.35 and 1.76 for predicting no change", "least_change_taken_as_resolved": "0.95 eV"}, "conduction offset": {"bar": "missed, with a mean error in a change of 0.70 eV, against a bar of 0.35 and 1.42 for predicting no change", "least_change_taken_as_resolved": "0.95 eV"}}}, "warnings": ["Nothing tests whether the two crystals would react, or whether this interface could be grown. Other faces, endings or oxygen contents can give very different values."], "caution": "Some of these results are doubtful; see the notes after them.", "substrate": {"formula": "TeO2", "space_group": "P4_12_12", "lattice_lengths_A": [4.776, 4.776, 7.6], "face": "(110)", "cells_in_the_ending": 1, "outer_planes_before_relaxing": "Te₂, O₂ at 0.4 Å, O₂ at 1.3 Å, O₂ at 2.0 Å", "hse06_gap_eV": 4.13, "spin_orbit_coupling_included": true, "bare_ionisation_energy_eV": 6.07, "bare_electron_affinity_eV": 1.94}, "film": {"formula": "MgGeO3", "space_group": "C2/c", "lattice_lengths_A": [9.559, 8.865, 5.145], "face": "(11-1)", "cells_in_the_ending": 1, "outer_planes_before_relaxing": "GeO, MgO at 0.7 Å, GeO₂ at 1.3 Å, O₂ at 1.9 Å", "hse06_gap_eV": 4.59, "spin_orbit_coupling_included": true, "bare_ionisation_energy_eV": 8.23, "bare_electron_affinity_eV": 3.64}, "fit": "1 cell of MgGeO₃(11-1) on 1 of TeO₂(110), with [1-10] along [1-10], in 51.3 Å² and 172 atoms; the film is strained by +3.9% and −2.2% in the plane and −0.7% along its normal", "values": {"valence_offset_eV": -0.63, "conduction_offset_eV": -0.16, "work_of_separation_J_per_m2": 1.27, "shortest_distance_across_A": 1.83, "interface_dipole_eV": 1.53, "alignment": "staggered (type II), with the lower conduction edge in MgGeO₃ and the higher valence edge in TeO₂"}, "standard_errors": {}, "definitions": {"valence_offset_eV": "The film's valence edge less the substrate's.", "conduction_offset_eV": "The film's conduction edge less the substrate's.", "work_of_separation_J_per_m2": "The energy to part the interface into two relaxed slabs, with the film still strained.", "shortest_distance_across_A": "The shortest distance between an atom of the substrate and one of the film.", "interface_dipole_eV": "How far joining raises the film's levels against the substrate's, from where a common vacuum level puts them."}, "search": ["the learned potential PET-MAD, with D3's dispersion, relaxed 64 placings of 2 pairs of endings, and has a work of separation of 1.26 J/m² for this one", "TeO₂ ends, before relaxing and in one cell of its face, in Te₂, O₂ at 0.4 Å, O₂ at 1.3 Å, O₂ at 2.0 Å", "MgGeO₃ ends, before relaxing and in one cell of its face, in GeO, MgO at 0.7 Å, GeO₂ at 1.3 Å, O₂ at 1.9 Å"], "other_endings": ["in the same DFT with TeO₂ ending in O, Te₂ at 0.5 Å, O at 0.8 Å, O₂ at 1.7 Å, which ranks 0.28 J/m² behind: valence offset +0.08 eV, conduction offset +0.54 eV, dipole +1.79 eV and work of separation 1.06 J/m²"], "bonding": "shortest distance across 1.83 Å (Ge–O, the film's atom first); contacts within 1.17 times their covalent radii and 0.7 Å of both atoms' shortest: Ge–O 3.9 per nm² at 1.83–2.06 Å, Mg–O 3.9 per nm² at 2.04–2.29 Å, O–Te 5.8 per nm² at 2.19–2.22 Å", "structure": {"cell_A": [[6.754, 0.0, 0.0], [0.0, 7.6, 0.0], [0.0, 0.0, 56.0]], "symbols": "Te Te O O O O O O O O Te Te Te Te O O O O O O O O Te Te Te Te O O O O O O O O Te Te Te Te O O O O O O O O Te Te Te Te O O O O O O O O Te Te Te Te O O O O O O O O Te Te O Ge O Mg O O Ge O O Mg Mg O O Ge O O Mg O O Ge Ge O O Mg O O Ge O O Mg Mg O O Ge O O Mg O O Ge Ge O O Mg O O Ge O O Mg Mg O O Ge O O Mg O O Ge Ge O O Mg O O Ge O O Mg Mg O O Ge O O Mg O O Ge Ge O O Mg O O Ge O O Mg Mg O O Ge O O Mg O Ge O", "substrate_atoms": 72, "positions_from_the_learned_potential_A": [[3.28, 1.98, 7.66], [0.07, 0.45, 7.66], [2.22, 0.45, 7.93], [4.8, 1.0, 7.19], [0.13, 1.95, 8.77], [6.41, 6.65, 8.79], [2.91, 5.32, 9.54], [3.73, 2.4, 9.47], [1.33, 3.46, 10.62], [5.44, 4.39, 10.28], [3.36, 4.0, 10.7], [0.11, 2.04, 10.9], [6.61, 5.78, 10.79], [3.36, 7.57, 10.99], [5.36, 7.1, 11.35], [1.27, 0.55, 11.07], [3.7, 1.39, 12.21], [2.87, 6.18, 12.2], [6.36, 5.15, 12.83], [0.43, 2.32, 12.97], [4.71, 3.31, 13.84], [2.04, 4.29, 13.84], [0.0, 3.8, 14.09], [3.53, 1.9, 14.24], [3.22, 5.7, 14.24], [0.0, 0.0, 14.4], [2.04, 7.11, 14.65], [4.71, 0.49, 14.65], [0.41, 1.41, 15.58], [6.35, 6.19, 15.58], [2.97, 5.21, 16.29], [3.78, 2.39, 16.29], [1.34, 3.31, 17.21], [5.42, 4.29, 17.21], [3.38, 3.8, 17.47], [0.15, 1.9, 17.62], [6.6, 5.7, 17.62], [3.38, 0.0, 17.78], [5.42, 7.11, 18.03], [1.34, 0.49, 18.03], [3.78, 1.41, 18.96], [2.97, 6.19, 18.96], [6.35, 5.21, 19.66], [0.41, 2.39, 19.66], [4.71, 3.31, 20.59], [2.04, 4.29, 20.59], [0.0, 3.8, 20.84], [3.53, 1.9, 21.0], [3.22, 5.7, 21.0], [0.0, 0.0, 21.15], [2.04, 7.11, 21.41], [4.71, 0.49, 21.41], [0.43, 1.36, 22.36], [6.26, 6.16, 22.33], [3.01, 5.22, 23.05], [3.84, 2.41, 23.03], [1.37, 3.34, 24.1], [5.59, 4.46, 24.39], [3.33, 3.78, 24.24], [0.1, 1.95, 24.55], [0.02, 5.92, 24.32], [3.4, 7.56, 24.82], [5.51, 7.24, 24.88], [1.31, 0.59, 25.04], [3.71, 1.47, 25.98], [3.07, 6.07, 25.89], [0.47, 5.43, 26.47], [6.65, 2.51, 26.48], [2.84, 3.5, 27.04], [0.49, 3.97, 28.38], [5.72, 4.21, 27.15], [2.06, 5.01, 27.81], [5.09, 7.16, 48.81], [5.56, 5.52, 48.11], [4.11, 4.71, 48.63], [2.31, 5.39, 48.36], [0.47, 6.0, 48.29], [3.35, 2.0, 48.26], [4.0, 0.51, 47.84], [6.16, 3.68, 47.45], [2.67, 7.06, 47.35], [0.69, 0.11, 47.17], [4.08, 3.36, 47.13], [2.21, 4.31, 46.68], [5.27, 0.82, 46.54], [0.76, 3.37, 46.38], [1.16, 1.72, 46.12], [4.97, 5.68, 46.19], [2.84, 6.03, 45.62], [0.8, 6.7, 45.38], [4.07, 2.79, 45.05], [6.22, 5.68, 44.96], [4.79, 1.15, 44.87], [0.1, 4.03, 44.78], [3.44, 0.1, 44.5], [1.36, 0.79, 44.32], [6.17, 1.31, 43.87], [2.95, 5.1, 43.89], [3.26, 3.46, 43.6], [5.66, 6.13, 43.31], [1.96, 2.39, 43.15], [6.7, 3.03, 42.94], [3.57, 6.59, 42.74], [1.55, 7.24, 42.53], [4.61, 3.5, 42.37], [0.25, 6.17, 42.08], [0.66, 4.54, 41.82], [4.1, 0.7, 41.77], [2.16, 1.25, 41.39], [0.11, 1.89, 41.19], [3.43, 5.57, 40.86], [5.5, 0.87, 40.78], [4.13, 3.93, 40.68], [6.2, 6.83, 40.61], [2.77, 2.9, 40.28], [0.72, 3.54, 40.07], [5.53, 4.1, 39.7], [2.22, 0.25, 39.65], [2.63, 6.23, 39.38], [5.02, 1.3, 39.09], [1.33, 5.16, 38.93], [6.07, 5.8, 38.72], [2.93, 1.76, 38.53], [0.91, 2.41, 38.32], [3.97, 6.27, 38.16], [6.37, 1.34, 37.87], [0.03, 7.31, 37.6], [3.47, 3.47, 37.55], [1.52, 4.02, 37.18], [6.23, 4.66, 36.97], [2.79, 0.74, 36.64], [4.86, 3.64, 36.57], [3.5, 6.7, 36.47], [5.57, 2.0, 36.39], [2.14, 5.68, 36.06], [0.09, 6.32, 35.86], [4.9, 6.87, 35.48], [1.58, 3.03, 35.43], [1.99, 1.4, 35.17], [4.39, 4.07, 34.88], [0.69, 0.33, 34.72], [5.43, 0.97, 34.51], [2.29, 4.54, 34.31], [0.28, 5.18, 34.1], [3.34, 1.44, 33.94], [5.74, 4.1, 33.66], [6.12, 2.46, 33.41], [2.82, 6.24, 33.32], [0.88, 6.79, 32.93], [5.58, 7.45, 32.75], [2.12, 3.56, 32.44], [4.23, 6.41, 32.36], [2.84, 1.93, 32.29], [4.93, 4.77, 32.19], [1.51, 0.88, 31.85], [6.16, 1.5, 31.66], [4.2, 2.03, 31.25], [0.94, 5.85, 31.11], [1.32, 4.18, 30.91], [3.76, 6.88, 30.67], [6.73, 3.09, 30.63], [4.68, 3.74, 30.28], [1.73, 7.46, 30.16], [6.43, 0.36, 29.82], [2.65, 4.12, 29.75], [5.04, 6.99, 29.39], [5.19, 5.29, 29.01], [2.05, 1.26, 28.69], [0.2, 1.98, 28.68], [4.92, 2.66, 28.46], [3.5, 1.69, 27.78], [4.3, 0.07, 28.0]], "relaxed_positions_A": [[3.28, 1.98, 7.66], [0.07, 0.45, 7.66], [2.22, 0.45, 7.93], [4.8, 1.0, 7.19], [0.13, 1.95, 8.77], [6.41, 6.65, 8.79], [2.91, 5.32, 9.54], [3.73, 2.4, 9.47], [1.33, 3.46, 10.62], [5.44, 4.39, 10.28], [3.36, 4.0, 10.7], [0.11, 2.04, 10.9], [6.61, 5.78, 10.79], [3.36, 7.57, 10.99], [5.36, 7.1, 11.35], [1.27, 0.55, 11.07], [3.7, 1.39, 12.21], [2.87, 6.18, 12.2], [6.36, 5.15, 12.83], [0.43, 2.32, 12.97], [4.71, 3.31, 13.84], [2.04, 4.29, 13.84], [0.0, 3.8, 14.09], [3.53, 1.9, 14.24], [3.22, 5.7, 14.24], [0.0, 0.0, 14.4], [2.04, 7.11, 14.65], [4.71, 0.49, 14.65], [0.41, 1.41, 15.58], [6.35, 6.19, 15.58], [2.97, 5.21, 16.29], [3.78, 2.39, 16.29], [1.34, 3.31, 17.21], [5.42, 4.29, 17.21], [3.38, 3.8, 17.47], [0.15, 1.9, 17.62], [6.6, 5.7, 17.62], [3.38, 0.0, 17.78], [5.42, 7.11, 18.03], [1.34, 0.49, 18.03], [3.78, 1.41, 18.96], [2.97, 6.19, 18.96], [6.35, 5.21, 19.66], [0.41, 2.39, 19.66], [4.71, 3.31, 20.59], [2.04, 4.29, 20.59], [0.0, 3.8, 20.84], [3.53, 1.9, 21.0], [3.22, 5.7, 21.0], [0.0, 0.0, 21.15], [2.04, 7.11, 21.41], [4.71, 0.49, 21.41], [0.43, 1.34, 22.37], [6.26, 6.16, 22.33], [3.02, 5.22, 23.05], [3.84, 2.42, 23.04], [1.38, 3.34, 24.11], [5.6, 4.46, 24.38], [3.33, 3.79, 24.23], [0.1, 1.96, 24.55], [0.01, 5.93, 24.29], [3.39, 7.56, 24.82], [5.49, 7.22, 24.88], [1.31, 0.61, 25.05], [3.71, 1.46, 25.97], [3.05, 6.09, 25.88], [0.48, 5.41, 26.47], [6.65, 2.53, 26.47], [2.84, 3.51, 27.05], [0.49, 3.97, 28.38], [5.73, 4.21, 27.14], [2.06, 5.0, 27.81], [5.08, 7.17, 48.81], [5.56, 5.52, 48.11], [4.11, 4.72, 48.63], [2.31, 5.39, 48.36], [0.47, 6.0, 48.3], [3.35, 2.0, 48.27], [4.0, 0.51, 47.84], [6.16, 3.69, 47.45], [2.67, 7.06, 47.35], [0.69, 0.12, 47.18], [4.08, 3.36, 47.13], [2.21, 4.31, 46.68], [5.27, 0.83, 46.54], [0.76, 3.37, 46.38], [1.16, 1.73, 46.12], [4.96, 5.68, 46.19], [2.84, 6.03, 45.62], [0.8, 6.7, 45.38], [4.07, 2.8, 45.05], [6.22, 5.68, 44.96], [4.79, 1.15, 44.87], [0.1, 4.03, 44.78], [3.44, 0.1, 44.5], [1.36, 0.79, 44.32], [6.17, 1.31, 43.87], [2.95, 5.1, 43.89], [3.26, 3.46, 43.6], [5.66, 6.13, 43.31], [1.96, 2.39, 43.15], [6.7, 3.03, 42.94], [3.57, 6.6, 42.74], [1.55, 7.24, 42.54], [4.61, 3.5, 42.38], [0.25, 6.17, 42.09], [0.66, 4.54, 41.82], [4.1, 0.7, 41.77], [2.15, 1.25, 41.39], [0.11, 1.89, 41.19], [3.43, 5.57, 40.86], [5.5, 0.87, 40.79], [4.13, 3.93, 40.68], [6.2, 6.83, 40.61], [2.77, 2.91, 40.28], [0.72, 3.55, 40.08], [5.53, 4.1, 39.7], [2.22, 0.26, 39.65], [2.63, 6.23, 39.38], [5.02, 1.3, 39.09], [1.33, 5.16, 38.93], [6.07, 5.81, 38.73], [2.93, 1.77, 38.53], [0.91, 2.41, 38.32], [3.97, 6.27, 38.16], [6.37, 1.34, 37.87], [0.02, 7.32, 37.6], [3.47, 3.48, 37.55], [1.52, 4.03, 37.18], [6.22, 4.67, 36.98], [2.79, 0.74, 36.64], [4.86, 3.64, 36.57], [3.5, 6.7, 36.47], [5.57, 2.0, 36.39], [2.14, 5.68, 36.06], [0.09, 6.32, 35.86], [4.9, 6.87, 35.49], [1.58, 3.03, 35.44], [1.99, 1.4, 35.17], [4.39, 4.07, 34.88], [0.69, 0.33, 34.72], [5.43, 0.98, 34.51], [2.29, 4.54, 34.31], [0.28, 5.18, 34.1], [3.34, 1.44, 33.95], [5.74, 4.1, 33.65], [6.11, 2.46, 33.41], [2.82, 6.24, 33.31], [0.87, 6.79, 32.93], [5.58, 7.45, 32.75], [2.12, 3.56, 32.44], [4.23, 6.41, 32.35], [2.84, 1.93, 32.29], [4.92, 4.77, 32.18], [1.5, 0.88, 31.85], [6.16, 1.49, 31.66], [4.2, 2.03, 31.25], [0.94, 5.85, 31.11], [1.31, 4.18, 30.92], [3.76, 6.88, 30.67], [6.73, 3.08, 30.63], [4.68, 3.73, 30.27], [1.73, 7.47, 30.15], [6.43, 0.36, 29.82], [2.65, 4.12, 29.75], [5.03, 6.98, 29.38], [5.18, 5.29, 29.01], [2.05, 1.27, 28.68], [0.19, 1.98, 28.68], [4.92, 2.66, 28.45], [3.5, 1.7, 27.78], [4.3, 0.08, 28.0]], "largest_force_eV_per_A": 0.035}, "notes_on_the_results": {"known_limit": "An outer plane is only partly filled on MgGeO₃(11-1) (which keeps GeO of a plane of Ge₂O₂) and TeO₂(110) (which keeps Te₂ of a plane of Te₄). Such a face's bare levels may be far from a real surface's, and so may the line-up where the crystals hardly bond. The comparison with measurements didn't count these among its partly filled polar planes. Where a line on other endings gives only their values, their warnings weren't printed. Such an ending may have a field, charge in its bands, next to no gap or rearranged atoms, as about half of those in a test of junctions did.", "warnings": ["The interface has rearranged, moving an atom of O in TeO₂ by 1.9 Å. The work includes that, and another search could end elsewhere."]}, "run_times": ["structure search with the learned potential PET-MAD and D3 (172 atoms): 909 s on 16 vCPUs (AMD EPYC).", "r²SCAN+rVV10 potentials and edges of a bulk crystal in our DFT code, 2 runs (12 to 20 atoms): 5 to 7 s each on 16 vCPUs (AMD EPYC).", "HSE06 band edges of a bulk crystal in our DFT code, 2 runs (12 to 20 atoms): 10 s each on 16 vCPUs (AMD EPYC).", "r²SCAN+rVV10 relaxation of a slab in our DFT code, 5 runs (72 to 172 atoms): 67 to 1,366 s each on 16 vCPUs (AMD EPYC, Intel Xeon).", "r²SCAN+rVV10 single point of a slab in our DFT code, 5 runs (72 to 172 atoms): 60 to 584 s each on 16 vCPUs (AMD EPYC, Intel Xeon)."]}